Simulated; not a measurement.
{"formula": "MgZrAu4", "space_group": "Cmmm", "property": "plasma frequency and Fermi velocity", "method": {"name": "r²SCAN", "program": "The DFT code and BoltzTraP2 26.3.1", "known_error": "In our tests on 28 metals, its plasma frequencies missed the measured ones by 13% in the median and were mostly too high, most of all in the magnets Fe and FeSn, at 1.7 and 2.6 times the measured."}, "notes": ["BoltzTraP2 interpolated the bands from 320 irreducible k-points. The sums over the Fermi surface are at 300 K, without spin–orbit coupling. The plasma frequency is Drude's, unscreened. All electrons are taken to have one mean free path λ, which isn't calculated. Correlations that make electrons heavier are left out."], "caution": "The crystal's structure or ground state is in some doubt; see the notes after the results.", "values": {"plasma_frequency_eV": 4.24, "rms_fermi_velocity_1e5_m_per_s": 6.14, "resistivity_times_mean_free_path_1e-16_ohm_m2": 18.6, "lowest_plasma_frequency_eV": 3.9, "highest_plasma_frequency_eV": 4.73, "resistivity_times_mean_free_path_along_best_axis_1e-16_ohm_m2": 15.3, "resistivity_times_mean_free_path_along_worst_axis_1e-16_ohm_m2": 21.5}, "structure": {"cell": {"a": 4.976, "b": 8.74, "c": 5.001}, "sites": [["Mg", "2a", 0, 0, 0], ["Zr", "2c", 0.5, 0, 0.5], ["Au", "4i", 0, 0.3364, 0], ["Au", "4j", 0, 0.1639, 0.5]], "relaxed_in": "r²SCAN", "starting_structure": "a guess, made by putting other elements into another crystal's structure, and relaxing or resizing it with learned potentials"}, "ground_state": {"method": "r²SCAN", "program": "dft", "energy_above_hull_meV_per_atom": 0, "magnetic_order": "none"}, "notes_on_the_results": {"notes": ["The plasma frequency is 4.73 eV along a, 4.04 along b and 3.90 along c, with a root mean square of 4.24. On their own k-mesh, these sums have 0.33 states per eV and atom at the Fermi level.", "The resistivity times λ is 15.3 × 10⁻¹⁶ Ω m² along a, 20.2 along b and 21.5 along c, with a harmonic mean of 18.6.", "The remaining notes are on the crystal's structure and ground state.", "Learned potentials relaxed some other structures of this formula and put them higher, and DFT didn't calculate them, so one may still be lower."]}, "run_times": {"this_property": ["r²SCAN single point with band energies (6 atoms, 448 k-points, bands at 120 k-points): 16 s on 4 vCPUs (AMD EPYC).", "r²SCAN single point with band energies, 2 runs (6 atoms, 448 k-points, bands at 320 k-points): 8 to 10 s each on 16 vCPUs (AMD EPYC).", "BoltzTraP2, band interpolation and Boltzmann transport, 2 runs (6 atoms, 3 bands): 8 s (320 irreducible k-points) and 10 s (120 irreducible k-points) on 4 vCPUs (AMD EPYC).", "Together these used 7.1 vCPU-minutes."]}}